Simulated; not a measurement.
{"title": "P dissolved in RuO₂, between its sites and at its vacancies", "series": ["Light impurities in RuO₂, at O vacancies", "Light impurities in RuO₂, at Ru vacancies", "Light impurities in RuO₂, between the sites", "P in conducting borides, oxides and phosphides, at vacancies", "P in conducting borides, oxides and phosphides, between the sites"], "method": "Plane-wave PAW DFT in VASP 6.6.1, in a neutral periodic cell of the ideal crystal, of fixed size, with no spin–orbit coupling. The supercells have no spin, though PBEsol tested the guest's main structures for a moment. The learned potentials PET-MAD-S 1.6 and PET-OMat-S 1.0 proposed structures and shaped the optimiser's steps, and give none of the values. r²SCAN relaxed them with quicker settings: a coarse 2×2×2 k-mesh, a smearing of 0.2 eV, a cutoff of 400 eV, and softer PAW datasets, some with fewer semicore shells. Those also gave the guest's force constants, by central differences with the host held still. Its final energies are single points at 500 eV, with the recommended or harder datasets, on a 5×5×5 mesh in the coarse mesh's density (Harris's energy), extrapolated from a smearing of 0.1 eV to none. For those each structure was given any symmetry that it had within 0.1 Å, and stretched to those datasets' lattice, which was relaxed at 800 eV. r²SCAN+rVV10, PBEsol and RPBE gave single points at those structures on the coarse mesh, stretched to each one's own lattice (for r²SCAN+rVV10 only to first order, by the pressure), and take r²SCAN's correction for the mesh and its force constants. Each relaxed its own gases and elements.", "search": "Each potential relaxed the guest from starts all over the crystal and within 2.8 Å of each vacancy, and shook the lowest forms. Forms with a neighbour of another element in the vacancy, and the guest at that neighbour's site, were also sought. r²SCAN screened the unlike low ones by single points, and relaxed the likeliest. A lower form can be missed, and the guest meets no other defect or guest. Twenty random cases were searched again, harder and from another seed but with the same potentials. They gave no lower interstitial, and one trap that was 0.04 eV lower. ", "definitions": "A solution energy is that of putting one guest atom in the crystal, in the lowest form found, and is positive where that costs energy. It's static unless it has the zero-point energies, of the guest and the gas alone. At a vacancy the guest may take the empty site or lie beside it, and the removed atom joins its own pure element (O₂ gas; hexagonal close-packed Ru), so those energies are lower in a crystal that is poor in that element, and the sites are not for one equilibrium. A binding energy is that gained when an interstitial guest meets a vacancy that is already there. A solubility is the guests per host atom in equilibrium with 1 bar of each named gas, for an ideal gas and guests that don't meet. Above about −2 it only says how far the guest's activity must fall for the solution to be dilute, and any compound that the guest forms with the host would cap it. Values at a temperature count the guest's own harmonic vibrations and its equivalent places, but not the host's vibrations, expansion, melting or changes of phase, which can be worth a decade or two. A relaxation volume is the defect's swelling of the crystal at a fixed shape: the rise in the cell's pressure times its volume, over the bulk modulus for an even scaling of the perfect crystal. A free crystal's can differ much where the crystal is anisotropic or its atoms shift under pressure, and a small one even in sign. The strain energy is roughly what the even swelling would release, and hasn't been taken off.", "known_errors": "We found no sound measurement for this sort of guest and host, so these values are unchecked. In tests, a still finer mesh moved solution and binding energies by up to 0.07 eV (6%) in eight cases, harder datasets at 600 eV by up to 0.04 eV (1%) in six, and a self-consistent density moved five solution energies by up to 0.03 eV (1%). Seventeen metals' vacancies were within 3% of a second program's. The fine mesh's own correction can be 0.6 eV (20 to 60%), so the other methods, which borrow it, aren't wholly independent. The cell's size wasn't tested. Relaxation volumes come from the coarse mesh, and were up to 12% off for five interstitials, and probably about 20% for copper's vacancy, though one doubtful test gave 50%.", "doubts": ["In tests with spin in another program, r²SCAN gave this crystal moments, alone or around a vacancy, which are probably an error of that functional. These runs leave them out.", "Some of these results are doubtful; see the notes after them."], "host": {"name": "RuO₂", "structure": "rutile", "space_group": "P4_2/mnm (136)", "r²SCAN lattice constants, Å": [4.482, 4.482, 3.11], "r²SCAN bulk modulus, under a uniform stretch with no relaxation, GPa": 290, "supercell": "144 sites, about 13 Å or more from their images", "formation energy, eV per atom": {"r²SCAN": -1.17, "r²SCAN+rVV10": -1.22, "PBEsol": -1.11, "RPBE": -0.84}, "r²SCAN mean Bader charges, e": {"Ru": 1.82, "O": -0.91}}, "forms": {"as an interstitial": {"solution energy, eV": {"from P₂ gas": {"static": {"r²SCAN": -1.1, "r²SCAN+rVV10": -1.2, "PBEsol": -0.76, "RPBE": -0.48}, "with zero-point energies": {"r²SCAN": -1.01, "r²SCAN+rVV10": -1.11, "PBEsol": -0.66, "RPBE": -0.38}}, "from PH₃, leaving H₂": {"static": {"r²SCAN": -0.13, "r²SCAN+rVV10": -0.23, "PBEsol": 0.32, "RPBE": 0.33}, "with zero-point energies": {"r²SCAN": -0.25, "r²SCAN+rVV10": -0.35, "PBEsol": 0.2, "RPBE": 0.22}}}, "agreement": "r²SCAN, r²SCAN+rVV10, PBEsol and RPBE put the static solution energy from P₂ gas from -1.20 to -0.48 eV, a spread of 65% of r²SCAN's value.", "log₁₀ of the solubility in this form": {"under P₂": {"100 °C": {"r²SCAN": 8.8, "r²SCAN+rVV10": 10.2, "PBEsol": 4.1, "RPBE": 0.3}, "400 °C": {"r²SCAN": 2.5, "r²SCAN+rVV10": 3.3, "PBEsol": -0.1, "RPBE": -2.2}, "800 °C": {"r²SCAN": -0.4, "r²SCAN+rVV10": 0.1, "PBEsol": -2.0, "RPBE": -3.3}}, "under PH₃ and H₂": {"100 °C": {"r²SCAN": 2.5, "r²SCAN+rVV10": 3.8, "PBEsol": -3.6, "RPBE": -3.8}, "400 °C": {"r²SCAN": 1.4, "r²SCAN+rVV10": 2.2, "PBEsol": -1.9, "RPBE": -2.1}, "800 °C": {"r²SCAN": 1.1, "r²SCAN+rVV10": 1.5, "PBEsol": -1.1, "RPBE": -1.1}}}, "r²SCAN's lowest form": {"form": "The guest lies 0.73 Å from the nearest site, which is one of Ru. Site with no atom of its own within 0.7 Å: Ru (0.7 Å from the guest). An atom of Ru (2.2 Å from the guest) lies off the sites, or shares one.", "guest's nearest atoms' distances, Å": {"O": [1.54, 1.56, 1.56]}, "guest's Bader charge, e": 2.88, "guest's Bader volume, Å³": 5.0, "quanta of the guest's vibrations, meV": [70, 81, 84], "relaxation volume, Å³": 15.5, "strain energy of the fixed cell, eV": 0.14, "atoms around the guest (x y z from it, Å)": "O 0.86 1.28 0.00; O 0.23 -0.76 1.34; O 0.23 -0.76 -1.34; Ru -2.08 0.69 0.00; O -2.29 -1.24 0.00; O -1.76 0.91 1.85; O -1.76 0.91 -1.85; O 2.47 -1.41 0.00; Ru 1.59 -2.30 1.54; Ru 1.59 -2.30 -1.54; O 0.68 -3.15 0.00; Ru 1.60 2.30 1.61; Ru 1.60 2.30 -1.61; Ru -0.72 0.07 3.17; Ru -0.72 0.07 -3.17; O 2.93 0.90 1.56; O 2.93 0.90 -1.56"}}, "at the O vacancy": {"lone vacancy's formation energy, eV": {"r²SCAN": 3.98, "r²SCAN+rVV10": 4.15, "PBEsol": 3.93, "RPBE": 3.19}, "solution energy, with the making of the vacancy, eV": {"from P₂ gas": {"static": {"r²SCAN": 0.84, "r²SCAN+rVV10": 0.78, "PBEsol": 1.12, "RPBE": 1.06}, "with zero-point energies": {"r²SCAN": 0.93, "r²SCAN+rVV10": 0.87, "PBEsol": 1.21, "RPBE": 1.14}}, "from PH₃, leaving H₂": {"static": {"r²SCAN": 1.82, "r²SCAN+rVV10": 1.76, "PBEsol": 2.19, "RPBE": 1.86}, "with zero-point energies": {"r²SCAN": 1.68, "r²SCAN+rVV10": 1.63, "PBEsol": 2.07, "RPBE": 1.74}}}, "binding energy, eV": {"static": {"r²SCAN": 2.03, "r²SCAN+rVV10": 2.17, "PBEsol": 2.05, "RPBE": 1.65}, "with zero-point energies": {"r²SCAN": 2.04, "r²SCAN+rVV10": 2.18, "PBEsol": 2.06, "RPBE": 1.66}}, "agreement": "r²SCAN, r²SCAN+rVV10, PBEsol and RPBE put the static binding energy from 1.65 to 2.17 eV, a spread of 26% of r²SCAN's value.", "log₁₀ of the vacancies per host atom that would trap half of the guests": {"100 °C": {"r²SCAN": -27.8, "r²SCAN+rVV10": -29.6, "PBEsol": -28.1, "RPBE": -22.7}, "400 °C": {"r²SCAN": -15.5, "r²SCAN+rVV10": -16.5, "PBEsol": -15.7, "RPBE": -12.7}, "800 °C": {"r²SCAN": -9.8, "r²SCAN+rVV10": -10.5, "PBEsol": -9.9, "RPBE": -8.0}}, "in r²SCAN": {"form": "The guest is on a site of Ru, 0.58 Å from its centre. Site with no atom of its own within 0.7 Å: O (2.2 Å from the guest). An atom of Ru (2.2 Å from the guest) lies off the sites, or shares one.", "guest's nearest atoms' distances, Å": {"O": [1.57, 1.58, 1.58]}, "guest's Bader charge, e": 2.8, "guest's Bader volume, Å³": 5.6, "quanta of the guest's vibrations, meV": [66, 72, 80], "relaxation volume, Å³": 6.1, "strain energy of the fixed cell, eV": 0.02, "atoms around the guest (x y z from it, Å)": "O -0.70 -1.40 0.00; O -0.44 0.64 1.37; O -0.44 0.64 -1.37; Ru 2.20 -0.11 0.00; O 1.64 -1.01 1.67; O 1.64 -1.01 -1.67; O -2.68 1.25 0.00; O -0.91 2.99 0.00; Ru 0.58 -0.20 3.10; Ru 0.58 -0.20 -3.10; Ru -1.81 2.14 1.55; Ru -1.81 2.14 -1.55; Ru -1.69 -2.43 1.58; Ru -1.69 -2.43 -1.58"}}, "at the Ru vacancy": {"lone vacancy's formation energy, eV": {"r²SCAN": 3.8, "r²SCAN+rVV10": 3.97, "PBEsol": 3.07, "RPBE": 2.35}, "solution energy, with the making of the vacancy, eV": {"from P₂ gas": {"static": {"r²SCAN": -2.78, "r²SCAN+rVV10": -3.1, "PBEsol": -3.13, "RPBE": -2.02}, "with zero-point energies": {"r²SCAN": -2.72, "r²SCAN+rVV10": -3.04, "PBEsol": -3.07, "RPBE": -1.97}}, "from PH₃, leaving H₂": {"static": {"r²SCAN": -1.8, "r²SCAN+rVV10": -2.12, "PBEsol": -2.05, "RPBE": -1.22}, "with zero-point energies": {"r²SCAN": -1.97, "r²SCAN+rVV10": -2.28, "PBEsol": -2.21, "RPBE": -1.37}}}, "binding energy, eV": {"static": {"r²SCAN": 5.48, "r²SCAN+rVV10": 5.86, "PBEsol": 5.44, "RPBE": 3.89}, "with zero-point energies": {"r²SCAN": 5.52, "r²SCAN+rVV10": 5.9, "PBEsol": 5.48, "RPBE": 3.93}}, "agreement": "r²SCAN, r²SCAN+rVV10, PBEsol and RPBE put the static binding energy from 3.89 to 5.86 eV, a spread of 36% of r²SCAN's value.", "log₁₀ of the vacancies per host atom that would trap half of the guests": {"100 °C": {"r²SCAN": -74.6, "r²SCAN+rVV10": -79.8, "PBEsol": -74.1, "RPBE": -53.1}, "400 °C": {"r²SCAN": -41.5, "r²SCAN+rVV10": -44.3, "PBEsol": -41.2, "RPBE": -29.6}, "800 °C": {"r²SCAN": -26.1, "r²SCAN+rVV10": -27.9, "PBEsol": -26.0, "RPBE": -18.7}}, "in r²SCAN": {"form": "The guest is on a site of Ru, 0.0 Å from its centre.", "guest's nearest atoms' distances, Å": {"O": [1.73, 1.73, 1.76, 1.76, 1.76, 1.76]}, "guest's Bader charge, e": 3.57, "guest's Bader volume, Å³": 3.1, "quanta of the guest's vibrations, meV": [51, 52, 55], "relaxation volume, Å³": -9.5, "strain energy of the fixed cell, eV": 0.05, "atoms around the guest (x y z from it, Å)": "O 1.22 1.22 0.00; O -1.22 -1.22 0.00; O -0.82 0.82 1.33; O 0.82 -0.82 1.33; O -0.82 0.82 -1.33; O 0.82 -0.82 -1.33; Ru 0.00 0.00 3.00; Ru 0.00 0.00 -3.00; O -1.39 3.17 0.00; O -3.17 1.39 0.00; O 3.17 -1.39 0.00; O 1.39 -3.17 0.00; Ru 2.21 2.21 1.54; Ru -2.21 -2.21 1.54; Ru 2.21 2.21 -1.54; Ru -2.21 -2.21 -1.54"}}}, "notes_on_the_results": {"doubts": ["In the lowest interstitial at least one of the host's atoms has left its own site, which may take a high barrier. The values assume that such an atom stays near, though it may go off altogether and leave the guest with a vacancy. By the quicker settings, the guest in the undisturbed crystal lies about 0.7 eV higher, and would have a higher solution energy, a stronger binding to vacancies and perhaps a lower barrier, by up to that much."]}, "run_times": ["a perfect crystal, relaxed in r²SCAN in VASP, 3 runs (2 to 6 atoms): 171 to 613 s each on 32 vCPUs (AMD EPYC).", "a perfect crystal, relaxed in PBEsol in VASP, 2 runs (2 to 6 atoms): 61 to 317 s each on 32 vCPUs (AMD EPYC).", "a perfect crystal, relaxed in RPBE in VASP, 2 runs (2 to 6 atoms): 104 to 444 s each on 32 vCPUs (AMD EPYC).", "a perfect crystal, relaxed in r²SCAN+rVV10 in VASP, 2 runs (2 to 6 atoms): 169 to 562 s each on 32 vCPUs (AMD EPYC, Intel Xeon).", "a reference gas, relaxed in r²SCAN in VASP, with its vibrations, 4 runs (2 to 4 atoms): 186 to 478 s each on 16 vCPUs (AMD EPYC).", "a reference gas, relaxed in PBEsol in VASP, with its vibrations, 4 runs (2 to 4 atoms): 65 to 297 s each on 16 vCPUs (AMD EPYC, Intel Xeon).", "a reference gas, relaxed in RPBE in VASP, with its vibrations, 4 runs (2 to 4 atoms): 90 to 297 s each on 16 vCPUs (AMD EPYC).", "a reference gas, relaxed in r²SCAN+rVV10 in VASP, with its vibrations, 4 runs (2 to 4 atoms): 446 to 1,077 s each on 16 vCPUs (AMD EPYC).", "single points in r²SCAN and r²SCAN+rVV10 in VASP, with Bader charges by critic2, and r²SCAN's levels on the fine mesh, 9 runs (143 to 145 atoms): 6,263 to 19,616 s each on 32 vCPUs (AMD EPYC, Intel Xeon).", "a PBEsol single point in VASP, on the coarse mesh, 9 runs (143 to 145 atoms): 1,091 to 2,191 s each on 16 vCPUs (AMD EPYC, Intel Xeon).", "a RPBE single point in VASP, on the coarse mesh, 9 runs (143 to 145 atoms): 1,322 to 1,902 s each on 16 vCPUs (AMD EPYC, Intel Xeon).", "a search for forms and paths with the learned potential PET-MAD-S 1.6, which only proposes structures (145 atoms): 6,296 s on 8 vCPUs (AMD EPYC).", "a search for forms and paths with the learned potential PET-OMat-S 1.0, which only proposes structures (145 atoms): 2,407 s on 8 vCPUs (AMD EPYC).", "the choice of the next runs, with any further paths from the learned potential PET-MAD-S 1.6, 19 runs: 3 to 984 s each on 4 vCPUs (AMD EPYC, Intel Xeon).", "a r²SCAN single point in VASP, to screen a proposed structure, 82 runs (143 to 145 atoms): 785 to 5,823 s each on 16 vCPUs (AMD EPYC, Intel Xeon).", "a r²SCAN relaxation in VASP, with the guest's force constants, 11 runs (144 to 145 atoms): 2,766 to 8,492 s each on 32 vCPUs (AMD EPYC, Intel Xeon).", "a r²SCAN search for a saddle in VASP, with the guest's force constants and a descent to its ends, 7 runs (145 atoms): 4,658 to 22,082 s each on 32 vCPUs (AMD EPYC, Intel Xeon).", "PBEsol single points in VASP, with and without spin, 4 runs (144 to 145 atoms): 2,199 to 3,083 s each on 16 vCPUs (AMD EPYC, Intel Xeon).", "a search for single sites' forms with the learned potential PET-MAD-S 1.6, which only proposes structures, 2 runs (143 atoms): 692 to 850 s each on 4 vCPUs (AMD EPYC).", "a search for single sites' forms with the learned potential PET-OMat-S 1.0, which only proposes structures, 2 runs (143 atoms): 473 to 634 s each on 4 vCPUs (AMD EPYC).", "a r²SCAN relaxation in VASP, 2 runs (143 atoms): 1,890 to 4,060 s each on 32 vCPUs (AMD EPYC).", "a search for the guest's forms at a vacancy with the learned potential PET-MAD-S 1.6, which only proposes structures, 4 runs (144 atoms): 267 to 369 s each on 8 vCPUs (AMD EPYC).", "a search for the guest's forms at a vacancy with the learned potential PET-OMat-S 1.0, which only proposes structures, 2 runs (144 atoms): 166 to 172 s each on 8 vCPUs (AMD EPYC)."]}